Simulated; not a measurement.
{"reaction": "Co(tmeda)Cl2 + SiH2I2 → Co(tmeda)ClI + SiH2ClI", "what": "Exchange of ligands in the gas: Cl on Co changes places with I on the Si of SiH2I2.", "abbreviations": {"tmeda": "tetramethylethylenediamine, C6H16N2"}, "about": "One reaction of two uncharged molecules in the gas. The first is a precursor for atomic layer or chemical vapour deposition, a fragment of one or the product of its earlier exchanges, and the other a co-reactant, etchant, by-product or radical that it may meet. Such reactions run where doses overlap, and are only analogues of those on a surface. The reaction was listed by rule, so the same pair may react faster in another way, and its molecules may never have been made. Each is taken as a monomer, though some, such as BH3 and many of Al's, dimerise. Formulas show which atoms are joined, and no multiple bonds.", "method": {"program": "PySCF 2.15.1, in Gaussian basis sets with density fitting. Elements beyond Kr have scalar-relativistic core potentials, and lighter ones no relativity.", "search": "The learned potential OrbMol-v2 searched each molecule's shapes, conformers and spins. It sought the path from random guesses with the bonds half made, and by drawing the free molecules together, and followed each saddle down on both sides. Isomers of one complex are taken to interconvert freely.", "structures": "The lowest few forms of each molecule and the lowest path's saddles were relaxed in ωB97X-D3(BJ), in def2-TZVP with def2-SVP on C and H. So were that path's intermediates, and the reactants' complex and the deepest one where the potential binds them by over 34 kJ/mol, in one whole spin. That functional also gave the harmonic vibrations (by finite differences), the dipoles, the Mayer bond orders and the Hirshfeld charges, whose free atoms are spherical, spin-restricted Hartree–Fock ones.", "energies": "Single points on those structures in def2-TZVPD, with no counterpoise correction. ωB97M-V is the main method, and each molecule has the spin that is lowest in it. Open shells are unrestricted, and so is a singlet saddle, pair's complex or molecule with a partly filled d shell, where ωB97X-D3(BJ) finds that lower. Those states were tested for stability only in that functional, from which the others start. The d⁰ molecules of Cr, Ru and Os were tested too, unless a doubt says otherwise, but are taken as open shells only where all four functionals prefer that by 8 kJ/mol or more, since exact exchange favours it. Other singlet molecules are restricted and untested. r²SCAN has no exact exchange, and usually puts barriers too low. Spin–orbit coupling is left out, but for the levels of free O, OH and halogen atoms, which are from separate first-order PBE0 runs in our DFT code.", "thermal_terms": "Ideal gases at 1 bar, of rigid rotors with unscaled harmonic vibrations, each in one conformer. The entropy of modes under about 100 cm⁻¹ is damped by Grimme's formula. All the methods share these terms.", "rates": "Transition-state theory from the free reactants over each saddle, with Eckart's tunnelling. That is in series with their meeting, as hard spheres 5 Å across, and with the products' parting, by detailed balance with such a meeting (or for a single product, with its falling apart at kT/h). They're forward rates, in the limit of high pressure, with any complex in a steady state. An error of 10 kJ/mol changes one eightfold at 300 °C. The shared entropies' error can be tenfold too, and isn't in the spread."}, "known_errors": ["Against measurements on small molecules, ωB97M-V missed three of our five marks. Its reaction enthalpies are off by 7 kJ/mol on average (8%) in 27 cases with no transition metal, which passed, and by 20 (24%) in 14 with one, which missed. Its 16 rates of abstraction are off threefold on average, which passed. Its 12 other rates are off twentyfold, and their changes between like cases by 106%, which missed. The worst are its only two of transition metals: Ti(NMe2)4 with NH3 is ten million times too slow, for no known reason, and Fe(CO)4 with H2, which changes spin, 20,000 times too fast. Its 20 activation energies are off by 7 kJ/mol (42%), which missed. In that order CCSD(T), which lacks that Ti case, is off by 6%, 16%, elevenfold, eightfold and 21%. Four more cases have no calculated rate. Nearly all the rates are of silanes and germanes, and none is of Mo, W, Ru, Rh or Ir, nor of an exchange between centres, a silylation, an addition to an oxo or a transfer of O.", "In 47 random cases with a rate, most of them small, a separate search from other random starts gave one over ten times higher in 1 (2%), by 300,000 times, and over ten times lower in 2.", "DFT refines only the potential's lowest saddle for a stage, unless that fails. "], "molecules": {"Co(tmeda)Cl2": {"spin": "quartet", "reacting_bonds": ["Co–Cl 2.21 Å, order 0.85"], "charges_e": ["Co +0.26"], "dipole_D": 8.75, "symmetry_number": 2}, "SiH2I2": {"spin": "singlet", "reacting_bonds": ["Si–I 2.41 Å, order 1.18"], "charges_e": ["Si +0.24"], "dipole_D": 0.84, "symmetry_number": 2}, "Co(tmeda)ClI": {"spin": "quartet", "reacting_bonds": ["Co–I 2.53 Å, order 0.91"], "charges_e": ["Co +0.23"], "dipole_D": 9.3, "symmetry_number": 1}, "SiH2ClI": {"spin": "singlet", "reacting_bonds": ["Si–Cl 2.04 Å, order 1.18"], "charges_e": ["Si +0.30"], "dipole_D": 1.06, "symmetry_number": 1}}, "reaction_enthalpy_at_298_K_kJ_mol": {"ωB97M-V": -30.0, "PW6B95-D3(BJ)": -27.8, "PBE0-D3(BJ)": -27.3, "r²SCAN-D4": -28.8, "range": "2.7 kJ/mol, 9% of their mean size", "signs": "agree"}, "of_which_zero_point_kJ_mol": 1.3, "reaction_entropy_at_298_K_J_mol_K": 6.8, "ωB97M-V_reaction_free_energy_at_1_bar_kJ_mol": {"100 °C": -32.5, "200 °C": -33.0, "300 °C": -33.5, "400 °C": -34.0}, "paths": [{"whole_spin": "quartet", "tries": 200, "path": "The lowest found. A lower one may exist.", "stages": [{"imaginary_mode_cm-1": "99i", "enthalpy_over_the_free_reactants_at_298_K_kJ_mol": {"ωB97M-V": 42.6, "PW6B95-D3(BJ)": 31.7, "PBE0-D3(BJ)": 37.1, "r²SCAN-D4": 42.7, "range": "11.0 kJ/mol, 29% of their mean size", "signs": "agree"}, "of_which_zero_point_kJ_mol": 4.6, "entropy_at_298_K_J_mol_K": -199.5, "parting": ["Co–Cl 2.48 Å, order 0.40", "Si–I 2.69 Å, order 0.69"], "forming": ["Co–I 2.65 Å, order 0.60", "Si–Cl 2.24 Å, order 0.79"], "charge_on_the_first_reactants_atoms_e": 0.17, "spin_on_them": 2.93, "structure_Å": "Co 0.00 0.00 0.00; C -2.51 -1.17 0.98; H -1.89 -1.98 1.38; H -3.56 -1.50 0.88; H -2.46 -0.32 1.69; N -1.98 -0.74 -0.33; C -2.85 0.31 -0.89; H -2.41 0.71 -1.82; H -2.93 1.14 -0.17; H -3.86 -0.08 -1.10; C -1.91 -1.90 -1.25; H -2.07 -1.53 -2.28; H -2.71 -2.61 -1.04; C -0.55 -2.58 -1.16; H -0.51 -3.44 -1.84; H -0.39 -2.94 -0.13; N 0.53 -1.62 -1.46; C 1.84 -2.23 -1.17; H 2.04 -3.07 -1.85; H 1.86 -2.57 -0.13; H 2.62 -1.47 -1.30; C 0.51 -1.22 -2.87; H -0.39 -0.63 -3.11; H 1.38 -0.60 -3.08; H 0.54 -2.11 -3.53; Cl -0.70 1.97 1.33; Cl 0.80 -1.15 1.75; I 0.59 5.53 -1.27; Si -0.64 3.69 -0.10; H -1.88 3.47 -0.87; H -0.90 4.54 1.08; I 0.81 1.97 -1.58"}], "lowest_complexes_found": [{"what": "the products' complex", "enthalpy_over_the_free_reactants_at_298_K_kJ_mol": {"ωB97M-V": -55.1, "PW6B95-D3(BJ)": -55.2, "PBE0-D3(BJ)": -51.4, "r²SCAN-D4": -47.1, "range": "8.1 kJ/mol, 16% of their mean size", "signs": "agree"}, "entropy_at_298_K_J_mol_K": -171.0, "parting": ["Co–Cl 3.61 Å, order 0.03", "Si–I 4.27 Å, order 0.00"], "forming": ["Co–I 2.54 Å, order 0.91", "Si–Cl 2.06 Å, order 1.08"], "charge_on_the_first_reactants_atoms_e": 0.27, "spin_on_them": 2.9}, {"what": "the reactants' complex", "enthalpy_over_the_free_reactants_at_298_K_kJ_mol": {"ωB97M-V": -27.2, "PW6B95-D3(BJ)": -30.0, "PBE0-D3(BJ)": -25.6, "r²SCAN-D4": -19.0, "range": "11.0 kJ/mol, 43% of their mean size", "signs": "agree"}, "entropy_at_298_K_J_mol_K": -170.3, "parting": ["Co–Cl 2.23 Å, order 0.78", "Si–I 2.42 Å, order 1.10"], "forming": ["Co–I 3.75 Å, order 0.05", "Si–Cl 3.26 Å, order 0.08"], "charge_on_the_first_reactants_atoms_e": 0.06, "spin_on_them": 2.99}]}], "rates": {"°C": [100, 200, 300, 400], "log10_rate_constant_cm3_per_molecule_and_s": {"ωB97M-V": [-22.9, -21.5, -20.6, -20.0], "PW6B95-D3(BJ)": [-21.4, -20.3, -19.6, -19.1], "PBE0-D3(BJ)": [-22.1, -20.9, -20.1, -19.5], "r²SCAN-D4": [-22.9, -21.5, -20.6, -20.0], "range": [1.5, 1.2, 1.0, 0.9]}, "ωB97M-V_log10_chance_per_collision": [-13.2, -11.9, -11.0, -10.4], "ωB97M-V_limited_at_300_°C_by": "a saddle", "ωB97M-V_tunnelling_factor_at_the_highest_saddle": [1.0, 1.0, 1.0, 1.0]}, "run_times": ["search over shapes, conformers and spins, with the learned potential OrbMol-v2, 2 runs (27 atoms): 89 to 114 s each on 16 vCPUs (AMD EPYC).", "ωB97X-D3(BJ) relaxations and vibrations, and single points in four functionals, in PySCF, 2 runs (27 atoms): 8,976 to 9,839 s each on 16 vCPUs (AMD EPYC).", "search over shapes, conformers and spins, with the learned potential OrbMol-v2, 2 runs (5 atoms): 13 s each on 4 vCPUs (AMD EPYC).", "ωB97X-D3(BJ) relaxations and vibrations, and single points in four functionals, in PySCF, 2 runs (5 atoms): 95 to 118 s each on 4 vCPUs (AMD EPYC).", "search for a reaction's path, with the learned potential OrbMol-v2, 2 runs (32 atoms): 1,848 to 3,202 s each on 16 vCPUs (AMD EPYC, Intel Xeon).", "ωB97X-D3(BJ) saddle search and vibrations, and single points in four functionals, in PySCF (32 atoms): 20,688 s on 32 vCPUs (AMD EPYC).", "ωB97X-D3(BJ) relaxation of a complex, its vibrations, and single points in four functionals, in PySCF, 2 runs (32 atoms): 18,040 to 18,403 s each on 32 vCPUs (AMD EPYC, Intel Xeon)."]}